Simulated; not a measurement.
{"series": "Adsorption of HfF4 on TiN(111)", "what_changes": "how the surface is ended", "about": "These values are gathered from the members' own records, and the series may have further members that aren't given here. A pair of members is compared in the methods that have both. The methods disagree on it if two put it in opposite orders, each by more than any stated margin, and it's otherwise too close to tell if one is within that margin. Signs are counted likewise. A percentage is null where the mean size is within the margin. Agreement between methods doesn't show that they're right.", "quantities": [{"quantity": "adsorption energy, in eV", "methods_and_checks": ["Plane-wave PAW DFT, with one adsorbate in a periodic slab's cell. A learned potential proposed the poses, r²SCAN+rVV10 relaxed the best, and the other functionals took its lowest structure, which they relaxed again on metals and left as it was elsewhere, so another form may be lower in them. Each value is for the lowest structure found in which the adsorbate stays whole, counted from the clean slab and the free adsorbate, and is negative for binding. A member that reacted in every start, or in effect in its lowest structure, is missing. Reactions weren't searched for and no barrier was calculated, so a member with no remark on a lower product may be only metastable too. Members can also differ in their cell, as each one's coverage shows, and unlike surfaces in their slab's thickness and in how fully they're ended."], "members": [{"member": "TiN(111), with a full layer of NH in the places of the next N", "note": "1.1 per nm²; Hf bonded to the surface's N at 2.35 Å, hydrogen-bonded; its class is unchecked against measurements", "r²SCAN+rVV10": -1.46, "rev-vdW-DF2": -1.07, "vdW-DF2": -0.58}, {"member": "TiN(111), with a full layer of O in the places of the next N", "note": "1.1 per nm²; Hf bonded to the surface's O at 2.07 Å, with 1 Hf–F bond much stretched, with 3 Ti–N bonds of the slab opened; the search also met a lower product of a reaction, at -1.79 eV in r²SCAN+rVV10; its class is unchecked against measurements; its own record has a doubt", "r²SCAN+rVV10": -1.1, "vdW-DF2": -1.47}, {"member": "TiN(111), with a full layer of O in the places of the next N, and H on one O in three", "note": "1.1 per nm²; Hf bonded to the surface's O at 2.22 Å, hydrogen-bonded; its class is unchecked against measurements", "r²SCAN+rVV10": -1.88, "rev-vdW-DF2": -1.57, "vdW-DF2": -1.51}], "agreement": {"margin": 0.05, "all methods": {"on_each_member's_sign": {"agree": 3, "disagree": 0}, "on_each_pair's_order": {"agree": 1, "disagree": 1, "too_close_to_tell": 1}}, "vdW-DF2 against r²SCAN+rVV10": {"on_each_member's_sign": {"agree": 3, "disagree": 0}, "on_each_pair's_order": {"agree": 1, "disagree": 1, "too_close_to_tell": 1}, "mean_difference": 0.293, "mean_absolute_difference_as_percent_of_the_mean_size": 36.5, "mean_absolute_difference_in_changes_between_members_as_percent_of_their_mean_size": 160.3}, "rev-vdW-DF2 against r²SCAN+rVV10": {"on_each_member's_sign": {"agree": 2, "disagree": 0}, "on_each_pair's_order": {"agree": 1, "disagree": 0}, "mean_difference": 0.35, "mean_absolute_difference_as_percent_of_the_mean_size": 21.0, "mean_absolute_difference_in_changes_between_members_as_percent_of_their_mean_size": 19.0}}}]}